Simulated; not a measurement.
{"material": "amorphous Si₇₁Ta₂₉ oxynitride with 23% N", "family": "silicate, aluminate and oxynitride glasses", "design": {"Al": 0, "Mg": 0, "Sr": 0, "La": 0, "Y": 0, "Sc": 0, "Ta": 29, "Ti": 0, "nitrogen": 23}, "nominal_atomic_percent": {"Si": 24.28, "Ta": 9.92, "O": 50.66, "N": 15.13}, "method": "One small cell of this glass, which a learned potential quenched from the melt. r²SCAN in the DFT code relaxed the atoms without spin, in a cell whose volume the potential had set, and HSE06 was run on the result. A gap lies between a cell's highest filled and lowest empty levels at Γ, so tail and defect states count. The formation energy is from the elements' crystals and O₂ and N₂ molecules, with no correction. The quench is many orders of magnitude faster than any real melt's, and the glass has no hydrogen or pores, so a deposited film may be denser or lighter. This composition may crystallise, unmix or lose nitrogen when it is really melted.", "check_against_measurements": "None of these values has been checked against measurements.", "atoms_in_the_cell": {"N": 12, "O": 40, "Si": 19, "Ta": 8}, "shows_crystalline_order": false, "formation_energy_ev_per_atom": -2.41, "r2scan_gap_ev": 3.319, "hse06_gap_ev": 4.225, "relaxation": {"converged": true, "steps": 9, "energy_change_ev": -0.298, "largest_force_left_ev_per_angstrom": 0.054}, "structure_from_the_learned_potential": {"cubic_cell_side_angstrom": 10.458, "positions_angstrom": {"N": [[9.294, 6.22, 1.299], [2.062, 6.295, 1.209], [6.357, 5.056, 1.709], [7.234, 7.539, 2.73], [10.031, 5.614, 6.958], [1.897, 9.161, 7.482], [3.783, 6.986, 6.373], [9.467, 0.891, 10.298], [9.027, 9.194, 3.27], [6.73, 4.011, 9.51], [0.879, 5.152, 9.583], [1.599, 3.544, 7.356]], "O": [[7.844, 9.389, 9.05], [4.361, 9.925, 6.265], [8.088, 1.785, 7.749], [0.712, 10.212, 4.752], [10.048, 8.559, 6.352], [5.721, 1.692, 6.848], [9.935, 3.193, 8.293], [8.424, 3.738, 3.792], [1.709, 3.445, 1.507], [0.693, 0.104, 2.031], [4.769, 1.331, 4.421], [2.952, 6.415, 3.848], [0.92, 9.339, 10.219], [5.538, 8.296, 8.327], [1.837, 1.195, 10.422], [5.325, 5.938, 4.37], [4.283, 5.576, 9.891], [3.247, 1.904, 6.431], [8.839, 6.26, 4.605], [8.015, 7.369, 7.48], [2.837, 7.721, 9.391], [0.532, 5.399, 3.055], [0.35, 0.819, 7.061], [4.258, 1.235, 1.97], [10.1, 3.039, 5.688], [0.769, 7.844, 3.14], [7.14, 6.912, 9.888], [9.427, 1.362, 3.327], [6.784, 1.94, 2.723], [6.992, 1.274, 10.106], [7.547, 9.648, 1.082], [9.085, 3.89, 0.298], [4.365, 3.934, 7.873], [6.11, 9.949, 3.161], [7.397, 3.864, 6.331], [7.648, 1.536, 5.14], [3.463, 4.389, 5.491], [4.191, 3.053, 10.275], [0.029, 7.583, 8.67], [4.443, 7.385, 1.286]], "Si": [[1.707, 6.541, 2.857], [8.007, 10.452, 10.253], [10.237, 10.399, 3.391], [3.383, 6.691, 0.213], [1.355, 8.459, 8.965], [0.496, 0.303, 0.412], [4.993, 4.188, 9.351], [8.09, 2.159, 3.694], [3.2, 3.498, 6.827], [0.679, 9.805, 6.36], [3.865, 5.913, 5.116], [4.525, 1.045, 5.976], [5.494, 0.99, 3.039], [0.468, 4.623, 8.094], [9.642, 7.274, 7.302], [7.1, 8.001, 8.677], [7.46, 9.205, 2.613], [7.186, 2.224, 6.514], [0.328, 2.417, 7.027]], "Ta": [[7.633, 5.35, 0.406], [8.238, 2.594, 9.497], [5.648, 6.533, 2.584], [8.943, 4.57, 5.482], [3.003, 2.246, 0.946], [3.844, 8.456, 7.386], [9.356, 7.159, 3.025], [0.459, 4.978, 0.904]]}}, "structure_relaxed_by_dft": {"cubic_cell_side_angstrom": 10.458, "positions_angstrom": {"N": [[9.317, 6.197, 1.271], [2.051, 6.295, 1.199], [6.279, 5.037, 1.691], [7.252, 7.482, 2.693], [10.038, 5.599, 6.961], [1.89, 9.189, 7.486], [3.782, 7.081, 6.308], [9.47, 0.867, 10.31], [9.037, 9.137, 3.252], [6.71, 4.019, 9.487], [0.84, 5.095, 9.62], [1.582, 3.523, 7.397]], "O": [[7.836, 9.392, 9.043], [4.356, 9.988, 6.317], [8.05, 1.776, 7.768], [0.723, 10.199, 4.769], [10.026, 8.551, 6.369], [5.697, 1.775, 6.839], [9.891, 3.201, 8.315], [8.476, 3.711, 3.766], [1.819, 3.448, 1.565], [0.72, 0.097, 2.036], [4.813, 1.335, 4.413], [3.035, 6.507, 3.763], [0.926, 9.307, 10.244], [5.558, 8.262, 8.32], [1.829, 1.19, 10.419], [5.352, 5.888, 4.368], [4.246, 5.566, 9.875], [3.236, 1.969, 6.35], [8.822, 6.25, 4.623], [8.037, 7.329, 7.531], [2.841, 7.718, 9.373], [0.527, 5.505, 3.124], [0.304, 0.806, 7.073], [4.292, 1.252, 1.966], [10.088, 3.027, 5.709], [0.774, 7.914, 3.091], [7.138, 6.909, 9.927], [9.433, 1.294, 3.335], [6.827, 1.91, 2.714], [6.991, 1.271, 10.137], [7.537, 9.623, 1.078], [9.026, 3.825, 0.365], [4.347, 3.98, 7.834], [6.107, 9.92, 3.159], [7.427, 3.891, 6.341], [7.636, 1.562, 5.141], [3.357, 4.498, 5.501], [4.183, 3.025, 10.213], [0.057, 7.549, 8.683], [4.456, 7.37, 1.259]], "Si": [[1.718, 6.611, 2.85], [8.018, 10.442, 10.265], [10.259, 10.335, 3.389], [3.383, 6.708, 0.202], [1.358, 8.468, 8.952], [0.493, 0.278, 0.417], [4.96, 4.196, 9.324], [8.123, 2.133, 3.693], [3.161, 3.537, 6.801], [0.658, 9.789, 6.373], [3.884, 5.968, 5.07], [4.528, 1.091, 5.967], [5.524, 0.978, 3.025], [0.435, 4.613, 8.106], [9.656, 7.257, 7.323], [7.111, 7.986, 8.701], [7.456, 9.157, 2.604], [7.189, 2.249, 6.521], [0.297, 2.407, 7.062]], "Ta": [[7.642, 5.364, 0.442], [8.173, 2.611, 9.515], [5.636, 6.527, 2.572], [8.953, 4.554, 5.46], [3.017, 2.226, 0.925], [3.868, 8.491, 7.394], [9.404, 7.107, 3.024], [0.483, 4.984, 0.929]]}}, "run_times": ["a learned potential's quench at 7 K/ps in LAMMPS, 4 melts to a run, 4 runs (398 to 400 atoms): 4,674 to 5,111 s each on 4 vCPUs (AMD EPYC).", "a learned potential's quench of 6 small cells in LAMMPS (79 atoms): 281 s on 4 vCPUs (AMD EPYC).", "r²SCAN relaxation, 6 runs (79 to 82 atoms): 48 to 89 s each on 16 vCPUs (Intel Xeon).", "r²SCAN single point, 6 runs (79 to 82 atoms): 6 to 19 s each on 16 vCPUs (Intel Xeon).", "HSE06 single point, 6 runs (79 to 82 atoms): 18 to 42 s each on 16 vCPUs (Intel Xeon)."]}